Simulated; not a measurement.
{"property": "local vibrational modes of a defect", "host": "α-quartz SiO₂", "formula": "SiO2", "defect": "C on a site of Si paired with S on a site of O", "symbol": "C_Si–S_O", "charge": "0", "space_group_of_the_host": "P3_221", "series": ["Local modes of C on a site of Si paired with another defect, in α-quartz SiO₂", "Local modes of C_Si–S_O in α-quartz SiO₂, by charge", "Local modes of C_Si–S_O(0) across hosts"], "method": "Every value is calculated by DFT, and not measured, in the plane-wave PAW program VASP 6.6.1, and is in the meta-GGA r²SCAN unless it's under another method's name. The cell has 72 sites, on the lattice of r²SCAN in our DFT code, with one mean-value k-point, a cutoff of 500 eV and the PAW files C_GW_new, O_GW_new, S_GW and Si. Each run began with a rough one in PBEsol. The form and spin that it starts from were the lowest at this charge in HSE06, in a search of many sites, shapes and spins in our DFT code, on an earlier build, in which this charge is stable for some Fermi levels. That leaves out states whose carrier spreads into the host's bands. Such a search misses a lower form in about 4% of cases. r²SCAN relaxed that start, and moved the light atom (C#1) by ±0.02 Å along three axes. The other force constants began as the perfect supercell's in r²SCAN, with guessed springs for new bonds. Those that a local mode needs were then calculated, by further moves along it, until at least 95% of it lay along calculated moves. That analysis is by our own code. To compare methods, the screened hybrid HSE06 and the GGAs PBEsol and RPBE were each set to relax the defect in that cell, and to move it there along the highest of those modes, up to three (only the highest of a degenerate set), allowing for a small change in their shape. All keep that one lattice. Each method's own would change its values. There is no dispersion term, spin–orbit coupling, temperature or zero-point expansion of the lattice.", "lab_check": "For modes of heavier atoms, r²SCAN passed a check against 45 measured lines in semiconductors, with none in an oxide. It found no mode for one. Its harmonic values of the rest were 2.0% off on average and 9% at worst, and its changes between defects in one host were 8% off, with the right sign in 269 of the 270 that were over 3%. HSE06 was about 2% off, and PBEsol and RPBE 3 to 4% too low. Over both H and heavier atoms, 45 isotope shifts were 4.6% off. Most of the measured lines were read in abstracts, reviews and tables, and no mode in a gap of the host's bands was among them.", "known_error": "In 95 defects in oxides, nitrides and other crystals with wide gaps, a cell of about twice this size changed local modes by 0.5% on average and 2.6% at most, but for one that relaxed otherwise. A 2×2×2 k-mesh changed those of about 120 defects by 0.2% on average and 3% at most. Harder PAW files at 950 eV changed 115 defects' modes by 0.5% on average and 7% at most. Moving every atom changed three defects' by at most 0.2%. A mode near a band's edge can count as local in one cell and not in another, and one can be missed if it's weakly localised, above all in a gap, or if it lies mostly on a displaced neighbour. Under 1,000 cm⁻¹ HSE06's values, which come from its forces, are now and then rough. ", "definitions": "A local mode here lies outside the perfect crystal's phonon bands (over 1% above their top, or in a gap and 2.5% clear of them), and has at least 30% of its kinetic energy on the light atoms and their neighbours. The defect's other atoms may have modes of their own, which are given apart, and only where they were calculated and lie over 2% above the bands. The point group is that of the atoms within about 3 Å of the defect, to 0.05 Å. Modes that it makes degenerate are given as one, at their mean, since the cell's shape and its k-points can split them, and can lower the point group too. Wavenumbers are harmonic unless they're called anharmonic, and are for each element's commonest isotope. Whether a mode shows in infrared absorption or Raman scattering isn't calculated. A light atom's force constants and own wavenumbers are with every other atom held, along its three principal axes, and aren't lines of a spectrum. Its quartiles are those of the wavenumbers among which its kinetic energy along that axis is shared once all atoms move. Inside the host's bands these are rough, since they rest mostly on the perfect crystal's force constants, and are no sharp lines. A small v is a vacancy.", "structure_in_r²SCAN": {"shape": "One S lies 0.69 Å from a 2-fold site of O, with 1 C at 1.86 Å, 1 Si at 2.10 Å and 3 O at 2.60 to 2.72 Å. One C lies on a 4-fold site of Si, with 3 O at 1.37 to 1.39 Å and 1 S at 1.86 Å. Those two atoms are 1.86 Å apart.", "point_group": "C1", "atoms_Å": {"C#1": "0.000 0.000 0.000", "O#2": "-0.605 1.205 -0.267", "O#3": "1.237 0.246 0.579", "O#4": "0.150 -0.718 -1.181", "S#5": "-0.997 -1.101 1.125", "Si#6": "0.919 -2.100 -1.626", "Si#7": "2.130 -0.188 1.888", "O#8": "2.100 0.976 3.023"}, "largest_force_left_eV/Å": 0.006}, "electrons_in_r²SCAN": {"net_spin_μB": 0, "least_gap_within_one_spin_at_the_k_point_eV": 5.32, "energies_of_other_net_spins_above_it_unrelaxed_eV": {"2 μB": 4.74}}, "top_of_the_host's_phonon_bands_in_r²SCAN": "1226 cm⁻¹, from the force constants of a perfect cell of 144 sites. Those lack the long-range field of the longest longitudinal optical waves, which may lie higher, or in a gap. Without that field a gap among the optical bands can also close, and a mode in it then isn't listed.", "local_modes": [{"r²SCAN_wavenumber_cm⁻¹": 1001, "degeneracy": 1, "lies": "in the gap between the host's phonon bands, from 861 to 1062 cm⁻¹", "shares_of_its_kinetic_energy": {"C#1": 0.39, "O#4": 0.18, "O#3": 0.15, "O#8": 0.07}, "moves_for_a_longest_of_1": {"C#1": "0.43 0.36 0.83", "O#2": "-0.03 0.00 -0.06", "O#3": "-0.42 -0.05 -0.32", "O#4": "0.15 -0.34 -0.45", "Si#6": "-0.01 0.10 0.04", "Si#7": "0.03 0.03 0.09", "O#8": "-0.11 -0.29 -0.19"}, "changes_of_bonds_with_those_moves": {"C#1–O#3": -1.31, "C#1–O#4": 1.42}, "direction_of_C#1's_move": "34° from the c axis", "isotopes_in_r²SCAN": [{"change": "¹³C in place of ¹²C at C#1", "wavenumber_cm⁻¹": 986, "shift_cm⁻¹": -14.6}], "by_method_cm⁻¹": {"r²SCAN": 1001, "HSE06": 1046, "PBEsol": 992, "RPBE": 950, "r²SCAN on a shifted 2×2×2 k-mesh": 1002}, "methods'_range_as_%_of_their_mean": 9.6}, {"r²SCAN_wavenumber_cm⁻¹": 907, "degeneracy": 1, "lies": "in the gap between the host's phonon bands, from 861 to 1062 cm⁻¹, but so near them that the longest longitudinal optical waves, which the cell lacks, may reach it", "shares_of_its_kinetic_energy": {"C#1": 0.33, "O#4": 0.15, "O#2": 0.12, "O#3": 0.11, "Si#6": 0.08, "Si#7": 0.08}, "moves_for_a_longest_of_1": {"C#1": "0.61 0.79 0.05", "O#2": "-0.34 -0.10 -0.38", "O#3": "0.10 -0.34 0.36", "O#4": "-0.36 0.38 0.24", "S#5": "0.01 -0.08 0.00", "Si#6": "0.15 -0.26 -0.12", "Si#7": "-0.17 0.09 -0.26", "O#8": "-0.04 -0.07 0.00"}, "changes_of_bonds_with_those_moves": {"C#1–O#2": -0.28, "C#1–O#3": -0.52, "C#1–S#5": 0.81}, "direction_of_C#1's_move": "87° from the c axis", "isotopes_in_r²SCAN": [{"change": "¹³C in place of ¹²C at C#1", "wavenumber_cm⁻¹": 896, "shift_cm⁻¹": -10.7}], "by_method_cm⁻¹": {"r²SCAN": 907, "HSE06": 934, "PBEsol": 884, "RPBE": 875, "r²SCAN on a shifted 2×2×2 k-mesh": 907}, "methods'_range_as_%_of_their_mean": 6.6}, {"r²SCAN_wavenumber_cm⁻¹": 896, "degeneracy": 1, "lies": "in the gap between the host's phonon bands, from 861 to 1062 cm⁻¹, but so near them that the longest longitudinal optical waves, which the cell lacks, may reach it", "shares_of_its_kinetic_energy": {"C#1": 0.49, "O#4": 0.14, "Si#6": 0.12, "O#3": 0.06, "O#2": 0.04}, "moves_for_a_longest_of_1": {"C#1": "0.58 0.18 -0.80", "O#2": "-0.17 0.14 0.13", "O#3": "-0.30 -0.08 0.01", "O#4": "0.13 -0.43 0.09", "S#5": "0.00 -0.05 0.03", "Si#6": "-0.16 0.27 0.11", "Si#7": "0.06 0.02 0.03", "O#8": "-0.02 -0.06 -0.02"}, "changes_of_bonds_with_those_moves": {"C#1–O#2": 0.11, "C#1–O#3": -0.49, "C#1–O#4": -0.49, "C#1–S#5": 0.94}, "direction_of_C#1's_move": "37° from the c axis", "isotopes_in_r²SCAN": [{"change": "¹³C in place of ¹²C at C#1", "no_value": "It then mixes with other modes, or no longer counts as local."}], "by_method_cm⁻¹": {"r²SCAN": 896, "HSE06": 912, "PBEsol": 876, "RPBE": 866, "r²SCAN on a shifted 2×2×2 k-mesh": 896}, "methods'_range_as_%_of_their_mean": 5.2}], "light_atoms_in_r²SCAN": [{"atom": "C#1", "neighbours_Å": {"O#2": 1.374, "O#3": 1.388, "O#4": 1.391, "S#5": 1.864}, "principal_axes": [{"axis": "-0.55 0.79 -0.27", "force_constant_eV/Å²": 41.3, "own_wavenumber_cm⁻¹": 967, "quartiles_cm⁻¹": [870, 1040, 1080]}, {"axis": "-0.34 -0.51 -0.79", "force_constant_eV/Å²": 35.4, "own_wavenumber_cm⁻¹": 896, "quartiles_cm⁻¹": [790, 1000, 1000]}, {"axis": "0.76 0.35 -0.55", "force_constant_eV/Å²": 29.9, "own_wavenumber_cm⁻¹": 824, "quartiles_cm⁻¹": [740, 900, 900]}]}], "bonds_by_method_Å": {"mean from C#1 to O#2, O#3 and O#4": {"r²SCAN": 1.384, "HSE06": 1.377, "PBEsol": 1.386, "RPBE": 1.399, "r²SCAN on a shifted 2×2×2 k-mesh": 1.384}}, "host_crystal": {"primitive_cell_Å": ["4.9192 0.0000 0.0000", "-2.4596 4.2602 0.0000", "0.0000 0.0000 5.4160"], "supercell_matrices": {"72 sites": [[-1, -2, -1], [1, 2, -1], [2, 0, -1]]}}, "run_times": ["r²SCAN relaxation, force constants and local modes, in VASP, in the small cell (72 atoms): 3,462 s on 16 vCPUs (AMD EPYC).", "HSE06 relaxation and displacements, in VASP, in the small cell (72 atoms): 3,209 s on 16 vCPUs (Intel Xeon).", "PBEsol relaxation and displacements, in VASP, in the small cell (72 atoms): 608 s on 16 vCPUs (AMD EPYC).", "RPBE relaxation and displacements, in VASP, in the small cell (72 atoms): 464 s on 16 vCPUs (AMD EPYC).", "r²SCAN relaxation and displacements, in VASP, in the small cell, on a 2×2×2 k-mesh (72 atoms): 1,349 s on 16 vCPUs (AMD EPYC).", "r²SCAN single point at another spin, in VASP, in the small cell (72 atoms): 110 s on 16 vCPUs (Intel Xeon)."]}